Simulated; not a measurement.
{"series": "Diffusion of In along interfaces of Cu (fcc)", "what_changes": "the liner or cap", "about": "These values are gathered from the members' own records, and the series may have further members that aren't given here. A pair of members is compared in the methods that have both. The methods disagree on it if two put it in opposite orders, each by more than any stated margin, and it's otherwise too close to tell if one is within that margin. Signs are counted likewise. A percentage is null where the mean size is within the margin. Agreement between methods doesn't show that they're right.", "quantities": [{"quantity": "activation energy in the easiest direction, in eV", "methods_and_checks": [{"for": ["coincidence interface of Cu(001) with TiN(001)", "coincidence interface of Cu(111) with Al-terminated α-Al2O3(0001)", "coincidence interface of Cu(111) with C-terminated 3C-SiC(-1-1-1)", "coincidence interface of Cu(111) with N-terminated TiN(111)", "coincidence interface of Cu(111) with N-terminated WC-type TaN(0001)", "coincidence interface of Cu(111) with N-terminated wurtzite AlN(000-1)", "coincidence interface of Cu(111) with O-terminated α-quartz SiO2(0001)", "coincidence interface of Cu(111) with Ru(0001)", "coincidence interface of Cu(111) with Si-terminated 3C-SiC(111)", "coincidence interface of Cu(111) with Ta-terminated WC-type TaN(0001)", "coincidence interface of Cu(111) with Ta-terminated trigonal Ta2N(0001)", "coincidence interface of Cu(111) with Ti(0001)", "coincidence interface of Cu(111) with Ti-terminated TiN(111)", "coincidence interface of Cu(111) with bcc Ta(110)", "coincidence interface of Cu(111) with β-Si3N4(0001)"], "about": "r²SCAN forms and saddles in the DFT code, from a learned potential's search, with the other methods as single points on those structures, scaled to their own lattices. They're at 0 K, with one defect in a small periodic cell. Each activation energy counts from the lowest state in its own cell, so an interface that binds the mover can have a higher one than the crystal and still carry more. H, B, C, N and O were made to travel only as interstitials. Guests weren't tried inside the liner or cap. This sort missed its lab check, of activation energies along wires' interfaces. Differences between liners or caps were off by 0.39 eV, or 128% of their measured size. Real liners and caps are often amorphous, and ours are crystals."}, {"for": ["coincidence interface of Cu(111) with two sheets of graphene"], "about": "r²SCAN+rVV10 forms and saddles in the DFT code, from a learned potential's search, with the other methods as single points on those structures, scaled to their own lattices. They're at 0 K, with one defect in a small periodic cell. Each activation energy counts from the lowest state in its own cell, so an interface that binds the mover can have a higher one than the crystal and still carry more. H, B, C, N and O were made to travel only as interstitials. Guests weren't tried inside the liner or cap. This sort missed its lab check, of activation energies along wires' interfaces. Differences between liners or caps were off by 0.39 eV, or 128% of their measured size. Real liners and caps are often amorphous, and ours are crystals."}], "members": [{"member": "coincidence interface of Cu(001) with TiN(001)", "r²SCAN": 1.43, "PBEsol": 1.53, "RPBE": 1.2}, {"member": "coincidence interface of Cu(111) with Al-terminated α-Al2O3(0001)", "note": "For In in place of Cu, with one Cu vacancy, at the interface: the host can rebuild around it into a structure that is 0.19 eV lower in r²SCAN, at the relaxations' settings. That was set aside, so its forms here are only metastable, and a route through rebuilt ones might have a lower top. For In as an interstitial, or on a site beside an interstitial Cu atom, at the interface: the host can rebuild around it into a structure that is 0.29 eV lower in r²SCAN, at the relaxations' settings. That was set aside, so its forms here are only metastable, and a route through rebuilt ones might have a lower top. ", "r²SCAN": 1.87, "PBEsol": 2.04, "RPBE": 1.62}, {"member": "coincidence interface of Cu(111) with C-terminated 3C-SiC(-1-1-1)", "note": "For In in place of Cu, with one Cu vacancy, at the interface: at its highest point in either direction the two sides have sheared by 0.5 Å, which one defect couldn't do to a wide interface, so that barrier may depend on the cell's width.", "r²SCAN": 0.97, "PBEsol": 1.14, "RPBE": 0.74}, {"member": "coincidence interface of Cu(111) with N-terminated TiN(111)", "r²SCAN": 0.87, "PBEsol": 1.07}, {"member": "coincidence interface of Cu(111) with N-terminated WC-type TaN(0001)", "r²SCAN": 0.82, "PBEsol": 0.99, "RPBE": 0.6}, {"member": "coincidence interface of Cu(111) with N-terminated wurtzite AlN(000-1)", "note": "For In as an interstitial, or on a site beside an interstitial Cu atom, at the interface: in this narrow cell it can travel through its periodic image, by a closed row of displaced atoms or by leaving a part of itself behind, which is no lone defect's route. Such forms, and the hops whose proposed paths do so, were set aside. For In as an interstitial, or on a site beside an interstitial Cu atom, at the interface: its highest hop along [-101] moves 9 atoms at once, by 11.3 Å in all, in a cell only 9.1 Å wide, so its barrier may depend on that width. ", "r²SCAN": 1.25, "PBEsol": 1.18, "RPBE": 1.42}, {"member": "coincidence interface of Cu(111) with O-terminated α-quartz SiO2(0001)", "r²SCAN": 1.25, "PBEsol": 1.37, "RPBE": 1.17}, {"member": "coincidence interface of Cu(111) with Ru(0001)", "note": "This cell has three times the area of our usual one for this interface, in which a defect can join its own image, so other movers' values in that one aren't strictly comparable.", "r²SCAN": 1.47, "PBEsol": 1.58, "RPBE": 1.33}, {"member": "coincidence interface of Cu(111) with Si-terminated 3C-SiC(111)", "r²SCAN": 1.49, "PBEsol": 1.57, "RPBE": 1.33}, {"member": "coincidence interface of Cu(111) with Ta-terminated WC-type TaN(0001)", "r²SCAN": 1.28, "PBEsol": 1.35, "RPBE": 1.1}, {"member": "coincidence interface of Cu(111) with Ta-terminated trigonal Ta2N(0001)", "note": "This cell has three times the area of our usual one for this interface, in which a defect can join its own image, so other movers' values in that one aren't strictly comparable.", "r²SCAN": 1.61, "PBEsol": 1.73, "RPBE": 1.44}, {"member": "coincidence interface of Cu(111) with Ti(0001)", "note": "For In as an interstitial, or on a site beside an interstitial Cu atom, at the interface: in this narrow cell its displaced atoms can form a row that closes on its own image, which is no lone defect. Such forms were set aside, with the hops whose proposed paths pass them, though one such form lies 0.78 eV lower in r²SCAN, at the relaxations' settings. For In as an interstitial, or on a site beside an interstitial Cu atom, at the interface: the host can rebuild around it into a structure that is 0.13 eV lower in r²SCAN, at the relaxations' settings. That was set aside, so its forms here are only metastable, and a route through rebuilt ones might have a lower top.", "r²SCAN": 1.18, "PBEsol": 1.26, "RPBE": 1.03}, {"member": "coincidence interface of Cu(111) with Ti-terminated TiN(111)", "note": "For In in place of Cu, with one Cu vacancy, at the interface: in this narrow cell it can travel through its periodic image, by a closed row of displaced atoms or by leaving a part of itself behind, which is no lone defect's route. Such forms, and the hops whose proposed paths do so, were set aside. For In as an interstitial, or on a site beside an interstitial Cu atom, at the interface: in this narrow cell its displaced atoms can form a row that closes on its own image, which is no lone defect. Such forms were set aside, with the hops whose proposed paths pass them, though one such form lies 2.60 eV lower in r²SCAN, at the relaxations' settings. ", "r²SCAN": 1.23, "PBEsol": 1.35, "RPBE": 1.11}, {"member": "coincidence interface of Cu(111) with bcc Ta(110)", "note": "For In in place of Cu, with one Cu vacancy, at the interface: in this narrow cell it can travel through its periodic image, by a closed row of displaced atoms or by leaving a part of itself behind, which is no lone defect's route. Such forms, and the hops whose proposed paths do so, were set aside. ", "r²SCAN": 1.58, "PBEsol": 1.67, "RPBE": 1.4}, {"member": "coincidence interface of Cu(111) with two sheets of graphene", "r²SCAN+rVV10": 1.6, "rev-vdW-DF2": 1.4, "RPBE+D4": 1.87}, {"member": "coincidence interface of Cu(111) with β-Si3N4(0001)", "note": "For In as an interstitial, or on a site beside an interstitial Cu atom, at the interface: at its highest point in either direction the two sides have sheared by 0.4 Å, which one defect couldn't do to a wide interface, so that barrier may depend on the cell's width.", "r²SCAN": 1.66, "PBEsol": 1.8, "RPBE": 1.39}]}, {"quantity": "segregation energy of the lowest state, in eV (negative where it's bound)"}, {"quantity": "activation energy in the easiest direction less the perfect crystal's, in eV", "methods_and_checks": [{"for": ["coincidence interface of Cu(001) with TiN(001)", "coincidence interface of Cu(111) with Al-terminated α-Al2O3(0001)", "coincidence interface of Cu(111) with C-terminated 3C-SiC(-1-1-1)", "coincidence interface of Cu(111) with N-terminated TiN(111)", "coincidence interface of Cu(111) with N-terminated WC-type TaN(0001)", "coincidence interface of Cu(111) with N-terminated wurtzite AlN(000-1)", "coincidence interface of Cu(111) with O-terminated α-quartz SiO2(0001)", "coincidence interface of Cu(111) with Ru(0001)", "coincidence interface of Cu(111) with Si-terminated 3C-SiC(111)", "coincidence interface of Cu(111) with Ta-terminated WC-type TaN(0001)", "coincidence interface of Cu(111) with Ta-terminated trigonal Ta2N(0001)", "coincidence interface of Cu(111) with Ti(0001)", "coincidence interface of Cu(111) with Ti-terminated TiN(111)", "coincidence interface of Cu(111) with bcc Ta(110)", "coincidence interface of Cu(111) with β-Si3N4(0001)"], "about": "r²SCAN forms and saddles in the DFT code, from a learned potential's search, with the other methods as single points on those structures, scaled to their own lattices. They're at 0 K, with one defect in a small periodic cell. Each activation energy counts from the lowest state in its own cell, so an interface that binds the mover can have a higher one than the crystal and still carry more. H, B, C, N and O were made to travel only as interstitials. Guests weren't tried inside the liner or cap. This sort missed its lab check, of activation energies along wires' interfaces. Differences between liners or caps were off by 0.39 eV, or 128% of their measured size. Real liners and caps are often amorphous, and ours are crystals."}, {"for": ["coincidence interface of Cu(111) with two sheets of graphene"], "about": "r²SCAN+rVV10 forms and saddles in the DFT code, from a learned potential's search, with the other methods as single points on those structures, scaled to their own lattices. They're at 0 K, with one defect in a small periodic cell. Each activation energy counts from the lowest state in its own cell, so an interface that binds the mover can have a higher one than the crystal and still carry more. H, B, C, N and O were made to travel only as interstitials. Guests weren't tried inside the liner or cap. This sort missed its lab check, of activation energies along wires' interfaces. Differences between liners or caps were off by 0.39 eV, or 128% of their measured size. Real liners and caps are often amorphous, and ours are crystals."}], "members": [{"member": "coincidence interface of Cu(001) with TiN(001)", "r²SCAN": -0.26, "PBEsol": -0.27, "RPBE": -0.27}, {"member": "coincidence interface of Cu(111) with Al-terminated α-Al2O3(0001)", "note": "For In in place of Cu, with one Cu vacancy, at the interface: the host can rebuild around it into a structure that is 0.19 eV lower in r²SCAN, at the relaxations' settings. That was set aside, so its forms here are only metastable, and a route through rebuilt ones might have a lower top. For In as an interstitial, or on a site beside an interstitial Cu atom, at the interface: the host can rebuild around it into a structure that is 0.29 eV lower in r²SCAN, at the relaxations' settings. That was set aside, so its forms here are only metastable, and a route through rebuilt ones might have a lower top. ", "r²SCAN": 0.18, "PBEsol": 0.24, "RPBE": 0.15}, {"member": "coincidence interface of Cu(111) with C-terminated 3C-SiC(-1-1-1)", "note": "For In in place of Cu, with one Cu vacancy, at the interface: at its highest point in either direction the two sides have sheared by 0.5 Å, which one defect couldn't do to a wide interface, so that barrier may depend on the cell's width."}, {"member": "coincidence interface of Cu(111) with N-terminated TiN(111)", "r²SCAN": -0.83, "RPBE": -0.82}, {"member": "coincidence interface of Cu(111) with N-terminated WC-type TaN(0001)", "r²SCAN": -0.87, "PBEsol": -0.81, "RPBE": -0.87}, {"member": "coincidence interface of Cu(111) with N-terminated wurtzite AlN(000-1)", "note": "For In as an interstitial, or on a site beside an interstitial Cu atom, at the interface: in this narrow cell it can travel through its periodic image, by a closed row of displaced atoms or by leaving a part of itself behind, which is no lone defect's route. Such forms, and the hops whose proposed paths do so, were set aside. For In as an interstitial, or on a site beside an interstitial Cu atom, at the interface: its highest hop along [-101] moves 9 atoms at once, by 11.3 Å in all, in a cell only 9.1 Å wide, so its barrier may depend on that width. ", "r²SCAN": -0.44, "PBEsol": -0.61, "RPBE": -0.05}, {"member": "coincidence interface of Cu(111) with O-terminated α-quartz SiO2(0001)", "r²SCAN": -0.44, "PBEsol": -0.43, "RPBE": -0.3}, {"member": "coincidence interface of Cu(111) with Ru(0001)", "note": "This cell has three times the area of our usual one for this interface, in which a defect can join its own image, so other movers' values in that one aren't strictly comparable.", "r²SCAN": -0.22, "PBEsol": -0.22, "RPBE": -0.13}, {"member": "coincidence interface of Cu(111) with Si-terminated 3C-SiC(111)", "r²SCAN": -0.21, "PBEsol": -0.23, "RPBE": -0.14}, {"member": "coincidence interface of Cu(111) with Ta-terminated WC-type TaN(0001)", "r²SCAN": -0.41, "PBEsol": -0.44}, {"member": "coincidence interface of Cu(111) with Ta-terminated trigonal Ta2N(0001)", "note": "This cell has three times the area of our usual one for this interface, in which a defect can join its own image, so other movers' values in that one aren't strictly comparable.", "r²SCAN": -0.08, "PBEsol": -0.07, "RPBE": -0.03}, {"member": "coincidence interface of Cu(111) with Ti(0001)", "note": "For In as an interstitial, or on a site beside an interstitial Cu atom, at the interface: in this narrow cell its displaced atoms can form a row that closes on its own image, which is no lone defect. Such forms were set aside, with the hops whose proposed paths pass them, though one such form lies 0.78 eV lower in r²SCAN, at the relaxations' settings. For In as an interstitial, or on a site beside an interstitial Cu atom, at the interface: the host can rebuild around it into a structure that is 0.13 eV lower in r²SCAN, at the relaxations' settings. That was set aside, so its forms here are only metastable, and a route through rebuilt ones might have a lower top.", "r²SCAN": -0.52, "PBEsol": -0.54, "RPBE": -0.43}, {"member": "coincidence interface of Cu(111) with Ti-terminated TiN(111)", "note": "For In in place of Cu, with one Cu vacancy, at the interface: in this narrow cell it can travel through its periodic image, by a closed row of displaced atoms or by leaving a part of itself behind, which is no lone defect's route. Such forms, and the hops whose proposed paths do so, were set aside. For In as an interstitial, or on a site beside an interstitial Cu atom, at the interface: in this narrow cell its displaced atoms can form a row that closes on its own image, which is no lone defect. Such forms were set aside, with the hops whose proposed paths pass them, though one such form lies 2.60 eV lower in r²SCAN, at the relaxations' settings. ", "r²SCAN": -0.47, "PBEsol": -0.44, "RPBE": -0.36}, {"member": "coincidence interface of Cu(111) with bcc Ta(110)", "note": "For In in place of Cu, with one Cu vacancy, at the interface: in this narrow cell it can travel through its periodic image, by a closed row of displaced atoms or by leaving a part of itself behind, which is no lone defect's route. Such forms, and the hops whose proposed paths do so, were set aside. ", "r²SCAN": -0.12, "PBEsol": -0.12, "RPBE": -0.07}, {"member": "coincidence interface of Cu(111) with two sheets of graphene", "r²SCAN+rVV10": -0.21, "rev-vdW-DF2": -0.19, "RPBE+D4": -0.36}, {"member": "coincidence interface of Cu(111) with β-Si3N4(0001)", "note": "For In as an interstitial, or on a site beside an interstitial Cu atom, at the interface: at its highest point in either direction the two sides have sheared by 0.4 Å, which one defect couldn't do to a wide interface, so that barrier may depend on the cell's width.", "r²SCAN": -0.03, "PBEsol": 0.01, "RPBE": -0.08}]}, {"quantity": "activation energy of that mover's dilute flux in the easiest direction less the perfect crystal's, in eV (with the segregation energy counted)", "methods_and_checks": [{"for": ["coincidence interface of Cu(001) with TiN(001)", "coincidence interface of Cu(111) with Al-terminated α-Al2O3(0001)", "coincidence interface of Cu(111) with C-terminated 3C-SiC(-1-1-1)", "coincidence interface of Cu(111) with N-terminated TiN(111)", "coincidence interface of Cu(111) with N-terminated WC-type TaN(0001)", "coincidence interface of Cu(111) with N-terminated wurtzite AlN(000-1)", "coincidence interface of Cu(111) with O-terminated α-quartz SiO2(0001)", "coincidence interface of Cu(111) with Ru(0001)", "coincidence interface of Cu(111) with Si-terminated 3C-SiC(111)", "coincidence interface of Cu(111) with Ta-terminated WC-type TaN(0001)", "coincidence interface of Cu(111) with Ta-terminated trigonal Ta2N(0001)", "coincidence interface of Cu(111) with Ti(0001)", "coincidence interface of Cu(111) with Ti-terminated TiN(111)", "coincidence interface of Cu(111) with bcc Ta(110)", "coincidence interface of Cu(111) with β-Si3N4(0001)"], "about": "r²SCAN forms and saddles in the DFT code, from a learned potential's search, with the other methods as single points on those structures, scaled to their own lattices. They're at 0 K, with one defect in a small periodic cell. Each activation energy counts from the lowest state in its own cell, so an interface that binds the mover can have a higher one than the crystal and still carry more. H, B, C, N and O were made to travel only as interstitials. Guests weren't tried inside the liner or cap. This sort missed its lab check, of activation energies along wires' interfaces. Differences between liners or caps were off by 0.39 eV, or 128% of their measured size. Real liners and caps are often amorphous, and ours are crystals."}, {"for": ["coincidence interface of Cu(111) with two sheets of graphene"], "about": "r²SCAN+rVV10 forms and saddles in the DFT code, from a learned potential's search, with the other methods as single points on those structures, scaled to their own lattices. They're at 0 K, with one defect in a small periodic cell. Each activation energy counts from the lowest state in its own cell, so an interface that binds the mover can have a higher one than the crystal and still carry more. H, B, C, N and O were made to travel only as interstitials. Guests weren't tried inside the liner or cap. This sort missed its lab check, of activation energies along wires' interfaces. Differences between liners or caps were off by 0.39 eV, or 128% of their measured size. Real liners and caps are often amorphous, and ours are crystals."}], "members": [{"member": "coincidence interface of Cu(001) with TiN(001)", "r²SCAN": -1.11, "PBEsol": -1.12, "RPBE": -1.03}, {"member": "coincidence interface of Cu(111) with Al-terminated α-Al2O3(0001)", "note": "For In in place of Cu, with one Cu vacancy, at the interface: the host can rebuild around it into a structure that is 0.19 eV lower in r²SCAN, at the relaxations' settings. That was set aside, so its forms here are only metastable, and a route through rebuilt ones might have a lower top. For In as an interstitial, or on a site beside an interstitial Cu atom, at the interface: the host can rebuild around it into a structure that is 0.29 eV lower in r²SCAN, at the relaxations' settings. That was set aside, so its forms here are only metastable, and a route through rebuilt ones might have a lower top. ", "r²SCAN": -0.84, "PBEsol": -0.78, "RPBE": -0.79}, {"member": "coincidence interface of Cu(111) with C-terminated 3C-SiC(-1-1-1)", "note": "For In in place of Cu, with one Cu vacancy, at the interface: at its highest point in either direction the two sides have sheared by 0.5 Å, which one defect couldn't do to a wide interface, so that barrier may depend on the cell's width."}, {"member": "coincidence interface of Cu(111) with N-terminated TiN(111)", "r²SCAN": -0.86, "PBEsol": -0.76, "RPBE": -0.98}, {"member": "coincidence interface of Cu(111) with N-terminated WC-type TaN(0001)", "r²SCAN": -0.86, "PBEsol": -0.82, "RPBE": -0.97}, {"member": "coincidence interface of Cu(111) with N-terminated wurtzite AlN(000-1)", "note": "For In as an interstitial, or on a site beside an interstitial Cu atom, at the interface: in this narrow cell it can travel through its periodic image, by a closed row of displaced atoms or by leaving a part of itself behind, which is no lone defect's route. Such forms, and the hops whose proposed paths do so, were set aside. For In as an interstitial, or on a site beside an interstitial Cu atom, at the interface: its highest hop along [-101] moves 9 atoms at once, by 11.3 Å in all, in a cell only 9.1 Å wide, so its barrier may depend on that width. ", "r²SCAN": -1.44, "PBEsol": -1.63, "RPBE": -1.11}, {"member": "coincidence interface of Cu(111) with O-terminated α-quartz SiO2(0001)", "r²SCAN": -1.48, "PBEsol": -1.46, "RPBE": -1.0}, {"member": "coincidence interface of Cu(111) with Ru(0001)", "note": "This cell has three times the area of our usual one for this interface, in which a defect can join its own image, so other movers' values in that one aren't strictly comparable.", "r²SCAN": -0.54, "PBEsol": -0.51, "RPBE": -0.5}, {"member": "coincidence interface of Cu(111) with Si-terminated 3C-SiC(111)", "r²SCAN": -0.27, "PBEsol": -0.28, "RPBE": -0.28}, {"member": "coincidence interface of Cu(111) with Ta-terminated WC-type TaN(0001)", "r²SCAN": -0.49, "PBEsol": -0.52, "RPBE": -0.55}, {"member": "coincidence interface of Cu(111) with Ta-terminated trigonal Ta2N(0001)", "note": "This cell has three times the area of our usual one for this interface, in which a defect can join its own image, so other movers' values in that one aren't strictly comparable.", "r²SCAN": -0.35, "PBEsol": -0.36, "RPBE": -0.4}, {"member": "coincidence interface of Cu(111) with Ti(0001)", "note": "For In as an interstitial, or on a site beside an interstitial Cu atom, at the interface: in this narrow cell its displaced atoms can form a row that closes on its own image, which is no lone defect. Such forms were set aside, with the hops whose proposed paths pass them, though one such form lies 0.78 eV lower in r²SCAN, at the relaxations' settings. For In as an interstitial, or on a site beside an interstitial Cu atom, at the interface: the host can rebuild around it into a structure that is 0.13 eV lower in r²SCAN, at the relaxations' settings. That was set aside, so its forms here are only metastable, and a route through rebuilt ones might have a lower top.", "r²SCAN": -0.62, "PBEsol": -0.69, "RPBE": -0.59}, {"member": "coincidence interface of Cu(111) with Ti-terminated TiN(111)", "note": "For In in place of Cu, with one Cu vacancy, at the interface: in this narrow cell it can travel through its periodic image, by a closed row of displaced atoms or by leaving a part of itself behind, which is no lone defect's route. Such forms, and the hops whose proposed paths do so, were set aside. For In as an interstitial, or on a site beside an interstitial Cu atom, at the interface: in this narrow cell its displaced atoms can form a row that closes on its own image, which is no lone defect. Such forms were set aside, with the hops whose proposed paths pass them, though one such form lies 2.60 eV lower in r²SCAN, at the relaxations' settings. ", "r²SCAN": -0.61, "PBEsol": -0.62, "RPBE": -0.58}, {"member": "coincidence interface of Cu(111) with bcc Ta(110)", "note": "For In in place of Cu, with one Cu vacancy, at the interface: in this narrow cell it can travel through its periodic image, by a closed row of displaced atoms or by leaving a part of itself behind, which is no lone defect's route. Such forms, and the hops whose proposed paths do so, were set aside. ", "r²SCAN": -0.42, "PBEsol": -0.4, "RPBE": -0.41}, {"member": "coincidence interface of Cu(111) with two sheets of graphene", "r²SCAN+rVV10": -1.17, "rev-vdW-DF2": -1.08, "RPBE+D4": -1.48}, {"member": "coincidence interface of Cu(111) with β-Si3N4(0001)", "note": "For In as an interstitial, or on a site beside an interstitial Cu atom, at the interface: at its highest point in either direction the two sides have sheared by 0.4 Å, which one defect couldn't do to a wide interface, so that barrier may depend on the cell's width.", "r²SCAN": -0.45, "PBEsol": -0.43, "RPBE": -0.48}]}]}